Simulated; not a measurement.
{"formula": "BeS", "space_group": "R3m", "property": "a calculation that gave no result", "of": {"calculation": "the study of a defect", "settings": {"put": "Ga", "on": "Be", "light": true}}, "method": {"name": "the study of a defect, for the crystal as relaxed in r²SCAN", "program": "VASP 6.6.1"}, "notes": ["The remaining notes are on the crystal's structure and ground state.", "The gap in r²SCAN is typically 20 to 30% too narrow, by our tests."], "structure": {"cell": {"a": 3.442, "c": 168.76}, "sites": [["Be", "3a", 0, 0, 0], ["Be", "3a", 0, 0, 0.0334], ["Be", "3a", 0, 0, 0.0668], ["Be", "3a", 0, 0, 0.1168], ["Be", "3a", 0, 0, 0.1668], ["Be", "3a", 0, 0, 0.2167], ["Be", "3a", 0, 0, 0.2667], ["Be", "3a", 0, 0, 0.3167], ["Be", "3a", 0, 0, 0.3834], ["Be", "3a", 0, 0, 0.4335], ["Be", "3a", 0, 0, 0.4834], ["Be", "3a", 0, 0, 0.5334], ["Be", "3a", 0, 0, 0.5834], ["Be", "3a", 0, 0, 0.6334], ["Be", "3a", 0, 0, 0.6834], ["Be", "3a", 0, 0, 0.7501], ["Be", "3a", 0, 0, 0.8001], ["Be", "3a", 0, 0, 0.8501], ["Be", "3a", 0, 0, 0.9001], ["Be", "3a", 0, 0, 0.95], ["S", "3a", 0, 0, 0.0125], ["S", "3a", 0, 0, 0.0459], ["S", "3a", 0, 0, 0.0793], ["S", "3a", 0, 0, 0.1293], ["S", "3a", 0, 0, 0.1793], ["S", "3a", 0, 0, 0.2292], ["S", "3a", 0, 0, 0.2792], ["S", "3a", 0, 0, 0.3292], ["S", "3a", 0, 0, 0.396], ["S", "3a", 0, 0, 0.446], ["S", "3a", 0, 0, 0.4959], ["S", "3a", 0, 0, 0.5459], ["S", "3a", 0, 0, 0.5959], ["S", "3a", 0, 0, 0.6458], ["S", "3a", 0, 0, 0.6959], ["S", "3a", 0, 0, 0.7626], ["S", "3a", 0, 0, 0.8126], ["S", "3a", 0, 0, 0.8626], ["S", "3a", 0, 0, 0.9126], ["S", "3a", 0, 0, 0.9625]], "relaxed_in": "r²SCAN", "starting_structure": "a guess, made by putting other elements into another crystal's structure, and relaxing or resizing it with learned potentials"}, "ground_state": {"method": "r²SCAN", "program": "our DFT code", "energy_above_hull_meV_per_atom": 0, "magnetic_order": "none"}, "notes_on_the_results": {"notes": ["It was stopped before it finished."]}, "run_times": {"this_calculation": ["Our DFT code, r²SCAN single point (40 atoms, 49 k-points): 8 s on 16 vCPUs (Intel Xeon).", "Our DFT code, r²SCAN DFPT Γ-point phonons, permittivity and Born charges with their ground state (40 atoms, 49 k-points, 240-point k-mesh for the field's response in a reduced basis): 77 min on 16 vCPUs (Intel Xeon).", "Our DFT code, HSE06 single point with band energies (40 atoms, 49 k-points, bands at 1 k-point): 2.0 min on 32 vCPUs (Intel Xeon).", "Our DFT code, r²SCAN single point with band energies (40 atoms, 100 k-points, bands at 4 k-points): 27 s on 16 vCPUs (Intel Xeon).", "pydefect, finite-size charge corrections, 11 runs: 9 to 30 s each on 4 vCPUs, summing to 2.8 min."]}}